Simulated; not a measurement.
{"formula": "Cs7Nb(SO4)6", "space_group": "R-3", "property": "orbital make-up of the electronic states", "method": {"name": "r²SCAN, with Löwdin's projections of the states", "program": "our DFT code", "known_error": "In our tests on 61 crystals, our DFT code and VASP agreed within 0.05 eV on a centre and 1 point on a share nine times in ten, but another choice of orbitals often changes a share by 10 to 60% of itself, and typically moves a centre by 0.1 eV, or by 0.3 for an early metal's d and 0.7 for a metal's p."}, "notes": ["Our DFT code projects the states on free atoms' orbitals, made orthogonal by Löwdin's method, and our own script averages over energy, so counts and shares are approximate.", "A shell's centre is the mean energy of the middle 80% of its filled states, over all its element's atoms, and its marks are the means around their 10% and 90% points. Its count includes its share of the bonds, so a formally empty shell has one too.", "What a shell has below the lowest energy that is counted, as in the 2s bands of N, O and F, is left out, so its count can be short.", "Energies are from the valence-band top, and states are counted down to −12 eV, or −17 for Cs 5p. A shell may have gaps between its marks, so its centre is a mean and needn't be a level. Weight in a distant band can pull a mark far out, and the centre too.", "The shares of the highest filled and the lowest empty state are means over any states that are degenerate with them. Those within 0.3 eV can differ, since a flatter band nearby can outweigh that state.", "The rest of the states lies in shells that aren't named, such as most elements' outer s, or in no orbital, as between the atoms. Most metals' empty p shells aren't projected on, so their neighbours' counts and shares take in part of that weight.", "The empty d shell of Cs isn't projected on, so the other atoms' shares take in part of that weight.", "These states are calculated without spin–orbit coupling, which would split Cs 5p.", "The remaining notes are on the crystal's structure and ground state.", "In a wide-gap oxide of Ti, V, Nb, Ta, Mo or W, the gap in r²SCAN is typically 0 to 15% below the measured edge of absorption, by our tests."], "values": {"filled_shells": {"Cs 5p": {"electrons_per_atom": 6.0, "centre_eV": -5.76, "lower_mark_eV": -6.5, "upper_mark_eV": -4.8}, "Nb 4d": {"electrons_per_atom": 2.6, "centre_eV": -4.79, "lower_mark_eV": -9.5, "upper_mark_eV": -1.1}, "S 3p": {"electrons_per_atom": 1.2, "centre_eV": -5.72, "lower_mark_eV": -7.6, "upper_mark_eV": -3.2}, "O 2p": {"electrons_per_atom": 4.9, "centre_eV": -2.59, "lower_mark_eV": -6.6, "upper_mark_eV": -0.2}}, "shares_within_0.3_eV_of_the_valence_band_top_percent": {"O 2p": 98, "the rest": 2}, "shares_within_0.3_eV_of_the_conduction_band_bottom_percent": {"Nb 4d": 67, "O 2p": 25, "S 3p": 2, "the rest": 6}, "shares_of_the_highest_filled_state_percent": {"O 2p": 98, "the rest": 2}, "shares_of_the_lowest_empty_state_percent": {"Nb 4d": 67, "O 2p": 24, "S 3p": 2, "the rest": 7}}, "structure": {"cell": {"a": 16.601, "c": 9.432}, "sites": [["Cs", "3a", 0, 0, 0], ["Cs", "18f", 0.0321, 0.4382, 0.7564], ["Nb", "3b", 0, 0, 0.5], ["S", "18f", 0.0352, 0.1807, 0.7184], ["O", "18f", 0.007, 0.9066, 0.3798], ["O", "18f", 0.0283, 0.8442, 0.1615], ["O", "18f", 0.0394, 0.2561, 0.633], ["O", "18f", 0.0712, 0.8731, 0.7619]], "relaxed_in": "r²SCAN", "starting_structure": "a guess, made by putting other elements into another crystal's structure, and relaxing or resizing it with learned potentials"}, "ground_state": {"method": "r²SCAN", "program": "our DFT code", "energy_above_hull_meV_per_atom": 0, "magnetic_order": "none"}, "notes_on_the_results": {"notes": ["The highest energy at which Cs 5p holds most of the states is −5.36 eV, with no empty range between that and the next filled states."]}, "run_times": {"this_property": ["Our DFT code, r²SCAN single point with density of states (38 atoms, 4×4×4 k-mesh, 7×7×7 k-mesh for the density of states): 99 s on 16 vCPUs (Intel Xeon)."]}}